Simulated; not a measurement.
{"formula": "Ba2Ni3Al9", "space_group": "C2/c", "property": "Bader charges", "method": {"name": "r²SCAN, with Bader's analysis of the density", "program": "our DFT code", "known_error": "In our tests on over 100 crystals, our DFT code's and VASP's mean charges of an element differed by 0.01 e in the median, and by about 0.3 e at most, in perchlorates, where our DFT code's match a calculation with all the electrons."}, "notes": ["Sites are numbered by element in the order of the structure's list, and are given only where an element's atoms differ by 0.05 e or more.", "A Bader charge is not an oxidation state: in a salt it's usually smaller, and in an alloy it also counts how the atoms share the space.", "Our own script averages the atoms' charges, and gives any maximum of the density on a bond between two like atoms of a non-metal or metalloid to those atoms.", "Electrons between the atoms, as in an electride, count as an atom's unless the density has a maximum there."], "structure": {"cell": {"a": 13.403, "b": 7.626, "c": 10.819, "beta": 114.83}, "sites": [["Ba", "8f", 0.1699, 0.0839, 0.2495], ["Ni", "4c", 0.25, 0.25, 0], ["Ni", "8f", 0.0821, 0.2508, 0.5007], ["Al", "4e", 0, 0.3773, 0.25], ["Al", "8f", 0.0623, 0.0883, 0.9325], ["Al", "8f", 0.0918, 0.4157, 0.0307], ["Al", "8f", 0.0985, 0.3216, 0.7453], ["Al", "8f", 0.2222, 0.4225, 0.436]], "relaxed_in": "r²SCAN", "starting_structure": "a guess, made by putting other elements into a known structure and scaling its cell"}, "values": {"mean_charges_e": {"Ba": 0.89, "Ni": -1.93, "Al": 0.45}, "charges_of_unlike_sites_e": {"Ni1": -1.86, "Ni2": -1.97, "Al1": 0.36, "Al2": 0.49, "Al3": 0.75, "Al4": 0.14, "Al5": 0.45}, "mean_basin_volumes_Å3": {"Ba": 23.5, "Ni": 22.6, "Al": 15.1}}, "ground_state": {"method": "r²SCAN", "program": "our DFT code", "energy_above_hull_meV_per_atom": 196, "magnetic_order": "none"}, "run_times": {"this_property": ["Our DFT code, r²SCAN single point with Bader charges (28 atoms, 196 k-points): 82 s on 16 vCPUs (Intel Xeon)."]}}